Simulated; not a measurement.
{"series": "Thermal ALD on η₂-CuAl(001) with AlI3 and then H2", "what_changes": "the metal's precursor", "about": "These values are gathered from the members' own records, and the series may have further members that aren't given here. A pair of members is compared in the methods that have both. The methods disagree on it if two put it in opposite orders, each by more than any stated margin, and it's otherwise too close to tell if one is within that margin. Signs are counted likewise. A percentage is null where the mean size is within the margin. Agreement between methods doesn't show that they're right.", "quantities": [{"quantity": "the lowest temperature at which the precursor by itself goes on depositing its metal, or a carbide, nitride, oxide or phosphide of it, in K", "methods_and_checks": ["Our own mean-field simulations of thermal ALD on one face of the film, every 25 °C from 50 to 650 °C, with rate constants from plane-wave DFT: rev-vdW-DF2's structures and vibrations, and each functional's single points. Doses are 10 Pa of the precursor for 2 s and 100 Pa of each co-reactant for 10 s. optB88-vdW is close kin to rev-vdW-DF2, and RPBE has no dispersion, which can give a molecule a false barrier to landing. The model has only the film's own surface and buries free carbon only where a quantity says so, so it can miss the decomposition that ends a real window. It assumes that by-products never return, so that an uphill cycle can run, that a dose of Si or B limits itself, and that just one layer of a compound film can react in a cycle, and mixes freely. It also assumes that H and a co-reactant's own species don't crowd the precursor's, though in DFT's layers they do. Many windows rest on that, so a note gives rev-vdW-DF2's value with shared crowding where it differs. Each cycle has its own list of steps, whose choice can change a carbon-bearing precursor's growth hundreds of times, and decide whether there is any. A full layer can jam, since a step's products need their whole size in it, which can give a false lack of growth. Growth can be very sensitive to those sizes: making one residue 7% smaller cut one cycle's a hundredfold, and giving fragments that differ only in H their own sizes, in place of one, moved some onsets by over 200 K, in several functionals alike. Growth counts as the film's where it's near its composition, the precursor doesn't go on depositing with its residues, and no one foreign solid stays favoured, with over one atom a nm² of its foreign elements on the face, through all the doses (in unlimited growth, the precursor's) of the last cycle, or of most of the last ones where they swing. One usually is after some dose, so a real film may be impure. Growth doesn't count as self-limited where a longer dose of the precursor, or of a co-reactant with Al or Zn, was found to raise the deposit steeply, to several layers. All four functionals put every checked deposition from a halide, a carbonyl or RuO4 too far uphill, by about half of its enthalpy's mean size, so a lack of growth, or etching, may be false even where they agree. This model missed our pass mark against published processes (70% of each outcome right, and temperatures within 50 K, better than guessing their median and 75% in order). So did an earlier version, whose cases guided its changes. It ran at its own doses, on flat faces, and is fitted to no case, but wasn't built blind to any. Growth counted, self-limited or not, at any temperature that the paper tried, unless one foreign solid stayed favoured. The figures are rev-vdW-DF2's. Its new cases are too few for a pass. Of 6 processes that grew the metal, it grew it in 3, but all of those are just old cases with one more dose. In 6 that grew an oxide or a nitride, it grew no metal, but nothing else either. For 7 precursors, its temperatures of decomposition were a mean 219 K from the published ones (42% of the absolute temperature; +162 K with its sign), or 120 K (23%; +40 K) if their carbon can become graphite, against 85 K for guessing their median. Many of the published ones are only upper bounds, and one is disputed. On the old cases, which are no test of the changes, it grew the metal in 19 of the 24 that did (RPBE in 4, and rev-vdW-DF2 in 2 if every adsorbate crowds every other), and wrongly in 3 of the 11 that didn't. It was off by 78 K (16%; +58 K) in 18 lowest reported temperatures of growth, against 47 K for guessing, and by 267 K (50%; +255 K) in 8 of decomposition, or 126 K (24%; +37 K) with graphite, against 86 K. Temperatures outside 50 to 650 °C count as those ends, and without graphite 9 of the 15 precursors didn't decompose below 650 °C. Most of the processes that grew the metal burn the ligands of Ru, Rh or Ir, and none confirms the model's growth from a chloride, or of a silicide or an aluminide. The model also missed our pass mark on published processes for Co, Cu, Ni, Pt, W and four nitrides, with no silicide or aluminide among them. They were listed beforehand, but the model was then changed after runs on closely related cycles, and a few weren't calculated. In rev-vdW-DF2 it grew the metal in 13 of 15 that did (7 if every adsorbate crowds every other, and 4 in RPBE), though two of those were only a Cu precursor's own decomposition. The count stayed at 13 until more of nitrogen's steps were added, which made it 14, but that came after these results had been seen, so the gain is no test. It grew the metal in just 2 of 12 more that had been set aside as poorer tests. It grew a conducting nitride in 2 of 10 that did, and only from 450 °C. Of 28 that gave an oxide, another nitride or nothing, it wrongly grew the conductor in 11 (4 with that crowding), and nothing in 14. With O₂ or O₃ as the only co-reactant, all 12 processes of Co, Cu, Ni and W really gave oxides, but it gave the metal in 7. It was off by a mean 122 K (23% of the absolute temperature; +89 K with its sign) in 11 lowest reported temperatures of growth, most of all on the nitrides, against 79 K for guessing their median. In 11 temperatures of decomposition, many only bounds and none on Cu or Ni, it was off by 264 K (51%; +264 K), or 135 K (26%; +84 K) with graphite, against 66 K. Those figures count as 650 °C the 2 that didn't grow below that, and the 7 that didn't decompose (1 with graphite)."], "members": [{"member": "Cu(P(CH3)3)(acac)", "note": "No temperature can be given in rev-vdW-DF2, r²SCAN+rVV10 and optB88-vdW. Any metal from the precursor by itself grows at this compound face's rates, though it would soon cover the face, so such growth may be false. The precursor's carbon has no sink in the model's main runs, so any that stays shuts the face, and limits the growth by assumption. A lack of deposition by the precursor alone, or a window's upper end, is therefore no sign that it's stable. In the other limit, if its carbon can also become graphite with no barrier, which may be too easy, the precursor alone still stops up to 650 °C in rev-vdW-DF2. Other residues, or fragments that don't reach bare C, can still shut the face, so that is no sign of stability either. Near or below the simulated amounts of O*, DFT's layers rebuild the face or react, so their saturation is unsure, and a real face may go on reacting.", "RPBE": 898.0}, {"member": "Cu(P(CH3)3)Cp", "note": "No temperature can be given in rev-vdW-DF2, r²SCAN+rVV10, optB88-vdW and RPBE. As the precursor lands, a ligand already lets go of much of its hold on the metal, so its binding includes that, and its first barriers aren't those of the whole molecule. Whether a search finds such a form is partly chance, and can make similar precursors' binding differ by over 2 eV. The precursor's carbon has no sink in the model's main runs, so any that stays shuts the face, and limits the growth by assumption. A lack of deposition by the precursor alone, or a window's upper end, is therefore no sign that it's stable. In the other limit, if its carbon can also become graphite with no barrier, which may be too easy, the precursor alone first goes on depositing at 475 °C in rev-vdW-DF2. Only bare C atoms and chains become graphite, so any other fragments can jam the face, and delay that by over 100 K."}, {"member": "Cu(acac)2", "note": "No temperature can be given in rev-vdW-DF2, r²SCAN+rVV10 and optB88-vdW. Any metal from the precursor by itself grows at this compound face's rates, though it would soon cover the face, so such growth may be false. As the precursor lands, a ligand already lets go of much of its hold on the metal, so its binding includes that, and its first barriers aren't those of the whole molecule. Whether a search finds such a form is partly chance, and can make similar precursors' binding differ by over 2 eV. The precursor's carbon has no sink in the model's main runs, so any that stays shuts the face, and limits the growth by assumption. A lack of deposition by the precursor alone, or a window's upper end, is therefore no sign that it's stable. In the other limit, if its carbon can also become graphite with no barrier, which may be too easy, the precursor alone still stops up to 650 °C in rev-vdW-DF2. Other residues, or fragments that don't reach bare C, can still shut the face, so that is no sign of stability either. Near or below the simulated amounts of O*, DFT's layers rebuild the face or react, so their saturation is unsure, and a real face may go on reacting.", "RPBE": 923.0}, {"member": "Cu(dmap)2", "note": "With shared crowding, 548 K. Any metal from the precursor by itself grows at this compound face's rates, though it would soon cover the face, so such growth may be false. As the precursor lands, a ligand already lets go of much of its hold on the metal, so its binding includes that, and its first barriers aren't those of the whole molecule. Whether a search finds such a form is partly chance, and can make similar precursors' binding differ by over 2 eV. The precursor's carbon has no sink in the model's main runs, so any that stays shuts the face, and limits the growth by assumption. A lack of deposition by the precursor alone, or a window's upper end, is therefore no sign that it's stable. In the other limit, if its carbon can also become graphite with no barrier, which may be too easy, the precursor alone first goes on depositing at 175 °C in rev-vdW-DF2. Only bare C atoms and chains become graphite, so any other fragments can jam the face, and delay that by over 100 K. Near or below the simulated amounts of O*, DFT's layers rebuild the face or react, so their saturation is unsure, and a real face may go on reacting.", "rev-vdW-DF2": 448.0, "r²SCAN+rVV10": 473.0, "optB88-vdW": 473.0, "RPBE": 473.0}, {"member": "Cu(hfac)(cod)", "note": "No temperature can be given in rev-vdW-DF2, r²SCAN+rVV10, optB88-vdW and RPBE. As the precursor lands, a ligand already lets go of much of its hold on the metal, so its binding includes that, and its first barriers aren't those of the whole molecule. Whether a search finds such a form is partly chance, and can make similar precursors' binding differ by over 2 eV. The precursor's carbon has no sink in the model's main runs, so any that stays shuts the face, and limits the growth by assumption. A lack of deposition by the precursor alone, or a window's upper end, is therefore no sign that it's stable. In the other limit, if its carbon can also become graphite with no barrier, which may be too easy, the precursor alone still stops up to 650 °C in rev-vdW-DF2. Other residues, or fragments that don't reach bare C, can still shut the face, so that is no sign of stability either. Near or below the simulated amounts of F* and O*, DFT's layers rebuild the face or react, so their saturation is unsure, and a real face may go on reacting."}, {"member": "Cu(hfac)(vtms)", "note": "No temperature can be given in rev-vdW-DF2, r²SCAN+rVV10, optB88-vdW and RPBE. As the precursor lands, a ligand already lets go of much of its hold on the metal, so its binding includes that, and its first barriers aren't those of the whole molecule. Whether a search finds such a form is partly chance, and can make similar precursors' binding differ by over 2 eV. The precursor's carbon has no sink in the model's main runs, so any that stays shuts the face, and limits the growth by assumption. A lack of deposition by the precursor alone, or a window's upper end, is therefore no sign that it's stable. In the other limit, if its carbon can also become graphite with no barrier, which may be too easy, the precursor alone still stops up to 650 °C in rev-vdW-DF2. Other residues, or fragments that don't reach bare C, can still shut the face, so that is no sign of stability either. Near or below the simulated amounts of F* and O*, DFT's layers rebuild the face or react, so their saturation is unsure, and a real face may go on reacting."}, {"member": "Cu(hfac)2", "note": "No temperature can be given in rev-vdW-DF2, r²SCAN+rVV10, optB88-vdW and RPBE. As the precursor lands, a ligand already lets go of much of its hold on the metal, so its binding includes that, and its first barriers aren't those of the whole molecule. Whether a search finds such a form is partly chance, and can make similar precursors' binding differ by over 2 eV. The precursor's carbon has no sink in the model's main runs, so any that stays shuts the face, and limits the growth by assumption. A lack of deposition by the precursor alone, or a window's upper end, is therefore no sign that it's stable. In the other limit, if its carbon can also become graphite with no barrier, which may be too easy, the precursor alone still stops up to 650 °C in rev-vdW-DF2. Other residues, or fragments that don't reach bare C, can still shut the face, so that is no sign of stability either. Near or below the simulated amounts of F* and O*, DFT's layers rebuild the face or react, so their saturation is unsure, and a real face may go on reacting."}, {"member": "[Cu(Me-amd)]2", "note": "Any metal from the precursor by itself grows at this compound face's rates, though it would soon cover the face, so such growth may be false. At 350 to 375 °C in r²SCAN+rVV10 the deposit rises in step with the precursor's dose, though the precursor alone deposits almost nothing. That run has only the shared steps, and may crowd the precursor's own O, N or Si differently, so either result may be false. As the precursor lands, a ligand already lets go of much of its hold on the metal, so its binding includes that, and its first barriers aren't those of the whole molecule. Whether a search finds such a form is partly chance, and can make similar precursors' binding differ by over 2 eV. The precursor's carbon has no sink in the model's main runs, so any that stays shuts the face, and limits the growth by assumption. A lack of deposition by the precursor alone, or a window's upper end, is therefore no sign that it's stable. In the other limit, if its carbon can also become graphite with no barrier, which may be too easy, the precursor alone first goes on depositing at 225 °C in rev-vdW-DF2. Only bare C atoms and chains become graphite, so any other fragments can jam the face, and delay that by over 100 K.", "rev-vdW-DF2": 498.0, "r²SCAN+rVV10": 548.0, "optB88-vdW": 498.0, "RPBE": 523.0}, {"member": "[Cu(iPr-amd)]2", "note": "Any metal from the precursor by itself grows at this compound face's rates, though it would soon cover the face, so such growth may be false. As the precursor lands, a ligand already lets go of much of its hold on the metal, so its binding includes that, and its first barriers aren't those of the whole molecule. Whether a search finds such a form is partly chance, and can make similar precursors' binding differ by over 2 eV. The precursor's carbon has no sink in the model's main runs, so any that stays shuts the face, and limits the growth by assumption. A lack of deposition by the precursor alone, or a window's upper end, is therefore no sign that it's stable. In the other limit, if its carbon can also become graphite with no barrier, which may be too easy, the precursor alone first goes on depositing at 525 °C in rev-vdW-DF2. Only bare C atoms and chains become graphite, so any other fragments can jam the face, and delay that by over 100 K.", "rev-vdW-DF2": 823.0, "r²SCAN+rVV10": 823.0, "optB88-vdW": 848.0, "RPBE": 723.0}, {"member": "[CuCl]3", "note": "None up to 923 K in RPBE. For this halide the functionals may err downhill. rev-vdW-DF2's enthalpy of 1/4 [CuCl]4(g) → Cu(s) + 1/2 Cl2(g) at 25 °C is 0.72 eV, 28% under ωB97M-V's 1.00 (which uses the metal's measured sublimation), and optB88-vdW's is near it. So their growth, above all by the precursor alone, may be false or begin too cold. Any metal from the precursor by itself grows at this compound face's rates, though it would soon cover the face, so such growth may be false. In rev-vdW-DF2 CuCl's dose is over 10,000 times its vapour pressure at 50 °C, so it would probably just condense there. The model doesn't let it, so any growth there may be false. Near or below the simulated amounts of Cl*, DFT's layers rebuild the face or react, so their saturation is unsure, and a real face may go on reacting.", "rev-vdW-DF2": 748.0, "r²SCAN+rVV10": 798.0, "optB88-vdW": 798.0}, {"member": "[CuI]3", "note": "For this halide the functionals may err downhill. rev-vdW-DF2's enthalpy of 1/4 [CuI]4(g) → Cu(s) + 1/2 I2(g) at 25 °C is 0.16 eV, 62% under ωB97M-V's 0.42 (which uses the metal's measured sublimation), and optB88-vdW's is near it. So their growth, above all by the precursor alone, may be false or begin too cold. Any metal from the precursor by itself grows at this compound face's rates, though it would soon cover the face, so such growth may be false. In rev-vdW-DF2 CuI's dose is over 10,000 times its vapour pressure at 50 to 175 °C, so it would probably just condense there. The model doesn't let it, so any growth there may be false.", "rev-vdW-DF2": 348.0, "r²SCAN+rVV10": 398.0, "optB88-vdW": 373.0, "RPBE": 498.0}], "agreement": {"margin": 25.0, "all methods but RPBE": {"on_each_member's_sign": {"agree": 5, "disagree": 0}, "on_each_pair's_order": {"agree": 8, "disagree": 0, "too_close_to_tell": 2}}, "all methods": {"on_each_member's_sign": {"agree": 5, "disagree": 0}, "on_each_pair's_order": {"agree": 6, "disagree": 0, "too_close_to_tell": 4}}, "r²SCAN+rVV10 against rev-vdW-DF2": {"on_each_member's_sign": {"agree": 5, "disagree": 0}, "on_each_pair's_order": {"agree": 9, "disagree": 0, "too_close_to_tell": 1}, "mean_difference": 35.0, "mean_absolute_difference_as_percent_of_the_mean_size": 6.1, "mean_absolute_difference_in_changes_between_members_as_percent_of_their_mean_size": 10.0}, "optB88-vdW against rev-vdW-DF2": {"on_each_member's_sign": {"agree": 5, "disagree": 0}, "on_each_pair's_order": {"agree": 9, "disagree": 0, "too_close_to_tell": 1}, "mean_difference": 25.0, "mean_absolute_difference_as_percent_of_the_mean_size": 4.4, "mean_absolute_difference_in_changes_between_members_as_percent_of_their_mean_size": 8.0}, "RPBE against rev-vdW-DF2": {"on_each_member's_sign": {"agree": 4, "disagree": 0}, "on_each_pair's_order": {"agree": 4, "disagree": 0, "too_close_to_tell": 2}, "mean_difference": 25.0, "mean_absolute_difference_as_percent_of_the_mean_size": 14.2, "mean_absolute_difference_in_changes_between_members_as_percent_of_their_mean_size": 50.8}}}, {"quantity": "the lowest temperature at which one dose of the precursor by itself leaves a C atom a nm² in broken ligands, in K", "methods_and_checks": ["Our own mean-field simulations of thermal ALD on one face of the film, every 25 °C from 50 to 650 °C, with rate constants from plane-wave DFT: rev-vdW-DF2's structures and vibrations, and each functional's single points. Doses are 10 Pa of the precursor for 2 s and 100 Pa of each co-reactant for 10 s. optB88-vdW is close kin to rev-vdW-DF2, and RPBE has no dispersion, which can give a molecule a false barrier to landing. The model has only the film's own surface and buries free carbon only where a quantity says so, so it can miss the decomposition that ends a real window. It assumes that by-products never return, so that an uphill cycle can run, that a dose of Si or B limits itself, and that just one layer of a compound film can react in a cycle, and mixes freely. It also assumes that H and a co-reactant's own species don't crowd the precursor's, though in DFT's layers they do. Many windows rest on that, so a note gives rev-vdW-DF2's value with shared crowding where it differs. Each cycle has its own list of steps, whose choice can change a carbon-bearing precursor's growth hundreds of times, and decide whether there is any. A full layer can jam, since a step's products need their whole size in it, which can give a false lack of growth. Growth can be very sensitive to those sizes: making one residue 7% smaller cut one cycle's a hundredfold, and giving fragments that differ only in H their own sizes, in place of one, moved some onsets by over 200 K, in several functionals alike. Growth counts as the film's where it's near its composition, the precursor doesn't go on depositing with its residues, and no one foreign solid stays favoured, with over one atom a nm² of its foreign elements on the face, through all the doses (in unlimited growth, the precursor's) of the last cycle, or of most of the last ones where they swing. One usually is after some dose, so a real film may be impure. Growth doesn't count as self-limited where a longer dose of the precursor, or of a co-reactant with Al or Zn, was found to raise the deposit steeply, to several layers. All four functionals put every checked deposition from a halide, a carbonyl or RuO4 too far uphill, by about half of its enthalpy's mean size, so a lack of growth, or etching, may be false even where they agree. This model missed our pass mark against published processes (70% of each outcome right, and temperatures within 50 K, better than guessing their median and 75% in order). So did an earlier version, whose cases guided its changes. It ran at its own doses, on flat faces, and is fitted to no case, but wasn't built blind to any. Growth counted, self-limited or not, at any temperature that the paper tried, unless one foreign solid stayed favoured. The figures are rev-vdW-DF2's. Its new cases are too few for a pass. Of 6 processes that grew the metal, it grew it in 3, but all of those are just old cases with one more dose. In 6 that grew an oxide or a nitride, it grew no metal, but nothing else either. For 7 precursors, its temperatures of decomposition were a mean 219 K from the published ones (42% of the absolute temperature; +162 K with its sign), or 120 K (23%; +40 K) if their carbon can become graphite, against 85 K for guessing their median. Many of the published ones are only upper bounds, and one is disputed. On the old cases, which are no test of the changes, it grew the metal in 19 of the 24 that did (RPBE in 4, and rev-vdW-DF2 in 2 if every adsorbate crowds every other), and wrongly in 3 of the 11 that didn't. It was off by 78 K (16%; +58 K) in 18 lowest reported temperatures of growth, against 47 K for guessing, and by 267 K (50%; +255 K) in 8 of decomposition, or 126 K (24%; +37 K) with graphite, against 86 K. Temperatures outside 50 to 650 °C count as those ends, and without graphite 9 of the 15 precursors didn't decompose below 650 °C. Most of the processes that grew the metal burn the ligands of Ru, Rh or Ir, and none confirms the model's growth from a chloride, or of a silicide or an aluminide. The model also missed our pass mark on published processes for Co, Cu, Ni, Pt, W and four nitrides, with no silicide or aluminide among them. They were listed beforehand, but the model was then changed after runs on closely related cycles, and a few weren't calculated. In rev-vdW-DF2 it grew the metal in 13 of 15 that did (7 if every adsorbate crowds every other, and 4 in RPBE), though two of those were only a Cu precursor's own decomposition. The count stayed at 13 until more of nitrogen's steps were added, which made it 14, but that came after these results had been seen, so the gain is no test. It grew the metal in just 2 of 12 more that had been set aside as poorer tests. It grew a conducting nitride in 2 of 10 that did, and only from 450 °C. Of 28 that gave an oxide, another nitride or nothing, it wrongly grew the conductor in 11 (4 with that crowding), and nothing in 14. With O₂ or O₃ as the only co-reactant, all 12 processes of Co, Cu, Ni and W really gave oxides, but it gave the metal in 7. It was off by a mean 122 K (23% of the absolute temperature; +89 K with its sign) in 11 lowest reported temperatures of growth, most of all on the nitrides, against 79 K for guessing their median. In 11 temperatures of decomposition, many only bounds and none on Cu or Ni, it was off by 264 K (51%; +264 K), or 135 K (26%; +84 K) with graphite, against 66 K. Those figures count as 650 °C the 2 that didn't grow below that, and the 7 that didn't decompose (1 with graphite)."], "members": [{"member": "Cu(P(CH3)3)(acac)", "note": "Perhaps lower in rev-vdW-DF2, r²SCAN+rVV10, optB88-vdW and RPBE. Any metal from the precursor by itself grows at this compound face's rates, though it would soon cover the face, so such growth may be false. The precursor's carbon has no sink in the model's main runs, so any that stays shuts the face, and limits the growth by assumption. A lack of deposition by the precursor alone, or a window's upper end, is therefore no sign that it's stable. In the other limit, if its carbon can also become graphite with no barrier, which may be too easy, the precursor alone still stops up to 650 °C in rev-vdW-DF2. Other residues, or fragments that don't reach bare C, can still shut the face, so that is no sign of stability either. Near or below the simulated amounts of O*, DFT's layers rebuild the face or react, so their saturation is unsure, and a real face may go on reacting.", "rev-vdW-DF2": 323.0, "r²SCAN+rVV10": 323.0, "optB88-vdW": 323.0, "RPBE": 323.0}, {"member": "Cu(P(CH3)3)Cp", "note": "With shared crowding, 498 K. As the precursor lands, a ligand already lets go of much of its hold on the metal, so its binding includes that, and its first barriers aren't those of the whole molecule. Whether a search finds such a form is partly chance, and can make similar precursors' binding differ by over 2 eV. The precursor's carbon has no sink in the model's main runs, so any that stays shuts the face, and limits the growth by assumption. A lack of deposition by the precursor alone, or a window's upper end, is therefore no sign that it's stable. In the other limit, if its carbon can also become graphite with no barrier, which may be too easy, the precursor alone first goes on depositing at 475 °C in rev-vdW-DF2. Only bare C atoms and chains become graphite, so any other fragments can jam the face, and delay that by over 100 K.", "rev-vdW-DF2": 448.0, "r²SCAN+rVV10": 473.0, "optB88-vdW": 448.0, "RPBE": 448.0}, {"member": "Cu(acac)2", "note": "Perhaps lower in rev-vdW-DF2, r²SCAN+rVV10, optB88-vdW and RPBE. Any metal from the precursor by itself grows at this compound face's rates, though it would soon cover the face, so such growth may be false. As the precursor lands, a ligand already lets go of much of its hold on the metal, so its binding includes that, and its first barriers aren't those of the whole molecule. Whether a search finds such a form is partly chance, and can make similar precursors' binding differ by over 2 eV. The precursor's carbon has no sink in the model's main runs, so any that stays shuts the face, and limits the growth by assumption. A lack of deposition by the precursor alone, or a window's upper end, is therefore no sign that it's stable. In the other limit, if its carbon can also become graphite with no barrier, which may be too easy, the precursor alone still stops up to 650 °C in rev-vdW-DF2. Other residues, or fragments that don't reach bare C, can still shut the face, so that is no sign of stability either. Near or below the simulated amounts of O*, DFT's layers rebuild the face or react, so their saturation is unsure, and a real face may go on reacting.", "rev-vdW-DF2": 323.0, "r²SCAN+rVV10": 323.0, "optB88-vdW": 323.0, "RPBE": 323.0}, {"member": "Cu(dmap)2", "note": "None up to 923 K in RPBE. With shared crowding, 573 K. Any metal from the precursor by itself grows at this compound face's rates, though it would soon cover the face, so such growth may be false. As the precursor lands, a ligand already lets go of much of its hold on the metal, so its binding includes that, and its first barriers aren't those of the whole molecule. Whether a search finds such a form is partly chance, and can make similar precursors' binding differ by over 2 eV. The precursor's carbon has no sink in the model's main runs, so any that stays shuts the face, and limits the growth by assumption. A lack of deposition by the precursor alone, or a window's upper end, is therefore no sign that it's stable. In the other limit, if its carbon can also become graphite with no barrier, which may be too easy, the precursor alone first goes on depositing at 175 °C in rev-vdW-DF2. Only bare C atoms and chains become graphite, so any other fragments can jam the face, and delay that by over 100 K. Near or below the simulated amounts of O*, DFT's layers rebuild the face or react, so their saturation is unsure, and a real face may go on reacting.", "rev-vdW-DF2": 523.0, "r²SCAN+rVV10": 523.0, "optB88-vdW": 523.0}, {"member": "Cu(hfac)(cod)", "note": "Perhaps lower in rev-vdW-DF2, r²SCAN+rVV10, optB88-vdW and RPBE. As the precursor lands, a ligand already lets go of much of its hold on the metal, so its binding includes that, and its first barriers aren't those of the whole molecule. Whether a search finds such a form is partly chance, and can make similar precursors' binding differ by over 2 eV. The precursor's carbon has no sink in the model's main runs, so any that stays shuts the face, and limits the growth by assumption. A lack of deposition by the precursor alone, or a window's upper end, is therefore no sign that it's stable. In the other limit, if its carbon can also become graphite with no barrier, which may be too easy, the precursor alone still stops up to 650 °C in rev-vdW-DF2. Other residues, or fragments that don't reach bare C, can still shut the face, so that is no sign of stability either. Near or below the simulated amounts of F* and O*, DFT's layers rebuild the face or react, so their saturation is unsure, and a real face may go on reacting.", "rev-vdW-DF2": 323.0, "r²SCAN+rVV10": 323.0, "optB88-vdW": 323.0, "RPBE": 323.0}, {"member": "Cu(hfac)(vtms)", "note": "Perhaps lower in rev-vdW-DF2, r²SCAN+rVV10, optB88-vdW and RPBE. As the precursor lands, a ligand already lets go of much of its hold on the metal, so its binding includes that, and its first barriers aren't those of the whole molecule. Whether a search finds such a form is partly chance, and can make similar precursors' binding differ by over 2 eV. The precursor's carbon has no sink in the model's main runs, so any that stays shuts the face, and limits the growth by assumption. A lack of deposition by the precursor alone, or a window's upper end, is therefore no sign that it's stable. In the other limit, if its carbon can also become graphite with no barrier, which may be too easy, the precursor alone still stops up to 650 °C in rev-vdW-DF2. Other residues, or fragments that don't reach bare C, can still shut the face, so that is no sign of stability either. Near or below the simulated amounts of F* and O*, DFT's layers rebuild the face or react, so their saturation is unsure, and a real face may go on reacting.", "rev-vdW-DF2": 323.0, "r²SCAN+rVV10": 323.0, "optB88-vdW": 323.0, "RPBE": 323.0}, {"member": "Cu(hfac)2", "note": "Perhaps lower in rev-vdW-DF2, r²SCAN+rVV10, optB88-vdW and RPBE. As the precursor lands, a ligand already lets go of much of its hold on the metal, so its binding includes that, and its first barriers aren't those of the whole molecule. Whether a search finds such a form is partly chance, and can make similar precursors' binding differ by over 2 eV. The precursor's carbon has no sink in the model's main runs, so any that stays shuts the face, and limits the growth by assumption. A lack of deposition by the precursor alone, or a window's upper end, is therefore no sign that it's stable. In the other limit, if its carbon can also become graphite with no barrier, which may be too easy, the precursor alone still stops up to 650 °C in rev-vdW-DF2. Other residues, or fragments that don't reach bare C, can still shut the face, so that is no sign of stability either. Near or below the simulated amounts of F* and O*, DFT's layers rebuild the face or react, so their saturation is unsure, and a real face may go on reacting.", "rev-vdW-DF2": 323.0, "r²SCAN+rVV10": 323.0, "optB88-vdW": 323.0, "RPBE": 323.0}, {"member": "[Cu(Me-amd)]2", "note": "None up to 923 K in RPBE. With shared crowding, 498 K. Any metal from the precursor by itself grows at this compound face's rates, though it would soon cover the face, so such growth may be false. At 350 to 375 °C in r²SCAN+rVV10 the deposit rises in step with the precursor's dose, though the precursor alone deposits almost nothing. That run has only the shared steps, and may crowd the precursor's own O, N or Si differently, so either result may be false. As the precursor lands, a ligand already lets go of much of its hold on the metal, so its binding includes that, and its first barriers aren't those of the whole molecule. Whether a search finds such a form is partly chance, and can make similar precursors' binding differ by over 2 eV. The precursor's carbon has no sink in the model's main runs, so any that stays shuts the face, and limits the growth by assumption. A lack of deposition by the precursor alone, or a window's upper end, is therefore no sign that it's stable. In the other limit, if its carbon can also become graphite with no barrier, which may be too easy, the precursor alone first goes on depositing at 225 °C in rev-vdW-DF2. Only bare C atoms and chains become graphite, so any other fragments can jam the face, and delay that by over 100 K.", "rev-vdW-DF2": 523.0, "r²SCAN+rVV10": 573.0, "optB88-vdW": 498.0}, {"member": "[Cu(iPr-amd)]2", "note": "Any metal from the precursor by itself grows at this compound face's rates, though it would soon cover the face, so such growth may be false. As the precursor lands, a ligand already lets go of much of its hold on the metal, so its binding includes that, and its first barriers aren't those of the whole molecule. Whether a search finds such a form is partly chance, and can make similar precursors' binding differ by over 2 eV. The precursor's carbon has no sink in the model's main runs, so any that stays shuts the face, and limits the growth by assumption. A lack of deposition by the precursor alone, or a window's upper end, is therefore no sign that it's stable. In the other limit, if its carbon can also become graphite with no barrier, which may be too easy, the precursor alone first goes on depositing at 525 °C in rev-vdW-DF2. Only bare C atoms and chains become graphite, so any other fragments can jam the face, and delay that by over 100 K.", "rev-vdW-DF2": 373.0, "r²SCAN+rVV10": 373.0, "optB88-vdW": 348.0, "RPBE": 498.0}], "agreement": {"margin": 25.0, "all methods but RPBE": {"on_each_member's_sign": {"agree": 9, "disagree": 0}, "on_each_pair's_order": {"agree": 20, "disagree": 0, "too_close_to_tell": 16}}, "all methods": {"on_each_member's_sign": {"agree": 9, "disagree": 0}, "on_each_pair's_order": {"agree": 19, "disagree": 1, "too_close_to_tell": 16}}, "r²SCAN+rVV10 against rev-vdW-DF2": {"on_each_member's_sign": {"agree": 9, "disagree": 0}, "on_each_pair's_order": {"agree": 25, "disagree": 0, "too_close_to_tell": 11}, "mean_difference": 8.33, "mean_absolute_difference_as_percent_of_the_mean_size": 2.2, "mean_absolute_difference_in_changes_between_members_as_percent_of_their_mean_size": 16.2}, "optB88-vdW against rev-vdW-DF2": {"on_each_member's_sign": {"agree": 9, "disagree": 0}, "on_each_pair's_order": {"agree": 20, "disagree": 0, "too_close_to_tell": 16}, "mean_difference": -5.56, "mean_absolute_difference_as_percent_of_the_mean_size": 1.4, "mean_absolute_difference_in_changes_between_members_as_percent_of_their_mean_size": 10.3}, "RPBE against rev-vdW-DF2": {"on_each_member's_sign": {"agree": 7, "disagree": 0}, "on_each_pair's_order": {"agree": 10, "disagree": 1, "too_close_to_tell": 10}, "mean_difference": 17.9, "mean_absolute_difference_as_percent_of_the_mean_size": 5.1, "mean_absolute_difference_in_changes_between_members_as_percent_of_their_mean_size": 78.9}}}, {"quantity": "the lowest temperature at which the precursor by itself goes on depositing if its carbon can also become graphite with no barrier, in K", "methods_and_checks": ["Our own mean-field simulations of thermal ALD on one face of the film, every 25 °C from 50 to 650 °C, with rate constants from plane-wave DFT: rev-vdW-DF2's structures and vibrations, and each functional's single points. Doses are 10 Pa of the precursor for 2 s and 100 Pa of each co-reactant for 10 s. optB88-vdW is close kin to rev-vdW-DF2, and RPBE has no dispersion, which can give a molecule a false barrier to landing. The model has only the film's own surface and buries free carbon only where a quantity says so, so it can miss the decomposition that ends a real window. It assumes that by-products never return, so that an uphill cycle can run, that a dose of Si or B limits itself, and that just one layer of a compound film can react in a cycle, and mixes freely. It also assumes that H and a co-reactant's own species don't crowd the precursor's, though in DFT's layers they do. Many windows rest on that, so a note gives rev-vdW-DF2's value with shared crowding where it differs. Each cycle has its own list of steps, whose choice can change a carbon-bearing precursor's growth hundreds of times, and decide whether there is any. A full layer can jam, since a step's products need their whole size in it, which can give a false lack of growth. Growth can be very sensitive to those sizes: making one residue 7% smaller cut one cycle's a hundredfold, and giving fragments that differ only in H their own sizes, in place of one, moved some onsets by over 200 K, in several functionals alike. Growth counts as the film's where it's near its composition, the precursor doesn't go on depositing with its residues, and no one foreign solid stays favoured, with over one atom a nm² of its foreign elements on the face, through all the doses (in unlimited growth, the precursor's) of the last cycle, or of most of the last ones where they swing. One usually is after some dose, so a real film may be impure. Growth doesn't count as self-limited where a longer dose of the precursor, or of a co-reactant with Al or Zn, was found to raise the deposit steeply, to several layers. All four functionals put every checked deposition from a halide, a carbonyl or RuO4 too far uphill, by about half of its enthalpy's mean size, so a lack of growth, or etching, may be false even where they agree. This model missed our pass mark against published processes (70% of each outcome right, and temperatures within 50 K, better than guessing their median and 75% in order). So did an earlier version, whose cases guided its changes. It ran at its own doses, on flat faces, and is fitted to no case, but wasn't built blind to any. Growth counted, self-limited or not, at any temperature that the paper tried, unless one foreign solid stayed favoured. The figures are rev-vdW-DF2's. Its new cases are too few for a pass. Of 6 processes that grew the metal, it grew it in 3, but all of those are just old cases with one more dose. In 6 that grew an oxide or a nitride, it grew no metal, but nothing else either. For 7 precursors, its temperatures of decomposition were a mean 219 K from the published ones (42% of the absolute temperature; +162 K with its sign), or 120 K (23%; +40 K) if their carbon can become graphite, against 85 K for guessing their median. Many of the published ones are only upper bounds, and one is disputed. On the old cases, which are no test of the changes, it grew the metal in 19 of the 24 that did (RPBE in 4, and rev-vdW-DF2 in 2 if every adsorbate crowds every other), and wrongly in 3 of the 11 that didn't. It was off by 78 K (16%; +58 K) in 18 lowest reported temperatures of growth, against 47 K for guessing, and by 267 K (50%; +255 K) in 8 of decomposition, or 126 K (24%; +37 K) with graphite, against 86 K. Temperatures outside 50 to 650 °C count as those ends, and without graphite 9 of the 15 precursors didn't decompose below 650 °C. Most of the processes that grew the metal burn the ligands of Ru, Rh or Ir, and none confirms the model's growth from a chloride, or of a silicide or an aluminide. The model also missed our pass mark on published processes for Co, Cu, Ni, Pt, W and four nitrides, with no silicide or aluminide among them. They were listed beforehand, but the model was then changed after runs on closely related cycles, and a few weren't calculated. In rev-vdW-DF2 it grew the metal in 13 of 15 that did (7 if every adsorbate crowds every other, and 4 in RPBE), though two of those were only a Cu precursor's own decomposition. The count stayed at 13 until more of nitrogen's steps were added, which made it 14, but that came after these results had been seen, so the gain is no test. It grew the metal in just 2 of 12 more that had been set aside as poorer tests. It grew a conducting nitride in 2 of 10 that did, and only from 450 °C. Of 28 that gave an oxide, another nitride or nothing, it wrongly grew the conductor in 11 (4 with that crowding), and nothing in 14. With O₂ or O₃ as the only co-reactant, all 12 processes of Co, Cu, Ni and W really gave oxides, but it gave the metal in 7. It was off by a mean 122 K (23% of the absolute temperature; +89 K with its sign) in 11 lowest reported temperatures of growth, most of all on the nitrides, against 79 K for guessing their median. In 11 temperatures of decomposition, many only bounds and none on Cu or Ni, it was off by 264 K (51%; +264 K), or 135 K (26%; +84 K) with graphite, against 66 K. Those figures count as 650 °C the 2 that didn't grow below that, and the 7 that didn't decompose (1 with graphite)."], "members": [{"member": "Cu(P(CH3)3)(acac)", "note": "No temperature can be given in rev-vdW-DF2, r²SCAN+rVV10, optB88-vdW and RPBE. Any metal from the precursor by itself grows at this compound face's rates, though it would soon cover the face, so such growth may be false. The precursor's carbon has no sink in the model's main runs, so any that stays shuts the face, and limits the growth by assumption. A lack of deposition by the precursor alone, or a window's upper end, is therefore no sign that it's stable. In the other limit, if its carbon can also become graphite with no barrier, which may be too easy, the precursor alone still stops up to 650 °C in rev-vdW-DF2. Other residues, or fragments that don't reach bare C, can still shut the face, so that is no sign of stability either. Near or below the simulated amounts of O*, DFT's layers rebuild the face or react, so their saturation is unsure, and a real face may go on reacting."}, {"member": "Cu(P(CH3)3)Cp", "note": "With shared crowding, 773 K. As the precursor lands, a ligand already lets go of much of its hold on the metal, so its binding includes that, and its first barriers aren't those of the whole molecule. Whether a search finds such a form is partly chance, and can make similar precursors' binding differ by over 2 eV. The precursor's carbon has no sink in the model's main runs, so any that stays shuts the face, and limits the growth by assumption. A lack of deposition by the precursor alone, or a window's upper end, is therefore no sign that it's stable. In the other limit, if its carbon can also become graphite with no barrier, which may be too easy, the precursor alone first goes on depositing at 475 °C in rev-vdW-DF2. Only bare C atoms and chains become graphite, so any other fragments can jam the face, and delay that by over 100 K.", "rev-vdW-DF2": 748.0, "r²SCAN+rVV10": 773.0, "optB88-vdW": 748.0, "RPBE": 798.0}, {"member": "Cu(acac)2", "note": "No temperature can be given in rev-vdW-DF2, r²SCAN+rVV10, optB88-vdW and RPBE. Any metal from the precursor by itself grows at this compound face's rates, though it would soon cover the face, so such growth may be false. As the precursor lands, a ligand already lets go of much of its hold on the metal, so its binding includes that, and its first barriers aren't those of the whole molecule. Whether a search finds such a form is partly chance, and can make similar precursors' binding differ by over 2 eV. The precursor's carbon has no sink in the model's main runs, so any that stays shuts the face, and limits the growth by assumption. A lack of deposition by the precursor alone, or a window's upper end, is therefore no sign that it's stable. In the other limit, if its carbon can also become graphite with no barrier, which may be too easy, the precursor alone still stops up to 650 °C in rev-vdW-DF2. Other residues, or fragments that don't reach bare C, can still shut the face, so that is no sign of stability either. Near or below the simulated amounts of O*, DFT's layers rebuild the face or react, so their saturation is unsure, and a real face may go on reacting."}, {"member": "Cu(dmap)2", "note": "With shared crowding, 548 K. Any metal from the precursor by itself grows at this compound face's rates, though it would soon cover the face, so such growth may be false. As the precursor lands, a ligand already lets go of much of its hold on the metal, so its binding includes that, and its first barriers aren't those of the whole molecule. Whether a search finds such a form is partly chance, and can make similar precursors' binding differ by over 2 eV. The precursor's carbon has no sink in the model's main runs, so any that stays shuts the face, and limits the growth by assumption. A lack of deposition by the precursor alone, or a window's upper end, is therefore no sign that it's stable. In the other limit, if its carbon can also become graphite with no barrier, which may be too easy, the precursor alone first goes on depositing at 175 °C in rev-vdW-DF2. Only bare C atoms and chains become graphite, so any other fragments can jam the face, and delay that by over 100 K. Near or below the simulated amounts of O*, DFT's layers rebuild the face or react, so their saturation is unsure, and a real face may go on reacting.", "rev-vdW-DF2": 448.0, "r²SCAN+rVV10": 473.0, "optB88-vdW": 473.0, "RPBE": 473.0}, {"member": "Cu(hfac)(cod)", "note": "No temperature can be given in rev-vdW-DF2, r²SCAN+rVV10, optB88-vdW and RPBE. As the precursor lands, a ligand already lets go of much of its hold on the metal, so its binding includes that, and its first barriers aren't those of the whole molecule. Whether a search finds such a form is partly chance, and can make similar precursors' binding differ by over 2 eV. The precursor's carbon has no sink in the model's main runs, so any that stays shuts the face, and limits the growth by assumption. A lack of deposition by the precursor alone, or a window's upper end, is therefore no sign that it's stable. In the other limit, if its carbon can also become graphite with no barrier, which may be too easy, the precursor alone still stops up to 650 °C in rev-vdW-DF2. Other residues, or fragments that don't reach bare C, can still shut the face, so that is no sign of stability either. Near or below the simulated amounts of F* and O*, DFT's layers rebuild the face or react, so their saturation is unsure, and a real face may go on reacting."}, {"member": "Cu(hfac)(vtms)", "note": "No temperature can be given in rev-vdW-DF2, r²SCAN+rVV10, optB88-vdW and RPBE. As the precursor lands, a ligand already lets go of much of its hold on the metal, so its binding includes that, and its first barriers aren't those of the whole molecule. Whether a search finds such a form is partly chance, and can make similar precursors' binding differ by over 2 eV. The precursor's carbon has no sink in the model's main runs, so any that stays shuts the face, and limits the growth by assumption. A lack of deposition by the precursor alone, or a window's upper end, is therefore no sign that it's stable. In the other limit, if its carbon can also become graphite with no barrier, which may be too easy, the precursor alone still stops up to 650 °C in rev-vdW-DF2. Other residues, or fragments that don't reach bare C, can still shut the face, so that is no sign of stability either. Near or below the simulated amounts of F* and O*, DFT's layers rebuild the face or react, so their saturation is unsure, and a real face may go on reacting."}, {"member": "Cu(hfac)2", "note": "No temperature can be given in rev-vdW-DF2, r²SCAN+rVV10, optB88-vdW and RPBE. As the precursor lands, a ligand already lets go of much of its hold on the metal, so its binding includes that, and its first barriers aren't those of the whole molecule. Whether a search finds such a form is partly chance, and can make similar precursors' binding differ by over 2 eV. The precursor's carbon has no sink in the model's main runs, so any that stays shuts the face, and limits the growth by assumption. A lack of deposition by the precursor alone, or a window's upper end, is therefore no sign that it's stable. In the other limit, if its carbon can also become graphite with no barrier, which may be too easy, the precursor alone still stops up to 650 °C in rev-vdW-DF2. Other residues, or fragments that don't reach bare C, can still shut the face, so that is no sign of stability either. Near or below the simulated amounts of F* and O*, DFT's layers rebuild the face or react, so their saturation is unsure, and a real face may go on reacting."}, {"member": "[Cu(Me-amd)]2", "note": "Any metal from the precursor by itself grows at this compound face's rates, though it would soon cover the face, so such growth may be false. At 350 to 375 °C in r²SCAN+rVV10 the deposit rises in step with the precursor's dose, though the precursor alone deposits almost nothing. That run has only the shared steps, and may crowd the precursor's own O, N or Si differently, so either result may be false. As the precursor lands, a ligand already lets go of much of its hold on the metal, so its binding includes that, and its first barriers aren't those of the whole molecule. Whether a search finds such a form is partly chance, and can make similar precursors' binding differ by over 2 eV. The precursor's carbon has no sink in the model's main runs, so any that stays shuts the face, and limits the growth by assumption. A lack of deposition by the precursor alone, or a window's upper end, is therefore no sign that it's stable. In the other limit, if its carbon can also become graphite with no barrier, which may be too easy, the precursor alone first goes on depositing at 225 °C in rev-vdW-DF2. Only bare C atoms and chains become graphite, so any other fragments can jam the face, and delay that by over 100 K.", "rev-vdW-DF2": 498.0, "r²SCAN+rVV10": 548.0, "optB88-vdW": 498.0, "RPBE": 523.0}, {"member": "[Cu(iPr-amd)]2", "note": "With shared crowding, 823 K. Any metal from the precursor by itself grows at this compound face's rates, though it would soon cover the face, so such growth may be false. As the precursor lands, a ligand already lets go of much of its hold on the metal, so its binding includes that, and its first barriers aren't those of the whole molecule. Whether a search finds such a form is partly chance, and can make similar precursors' binding differ by over 2 eV. The precursor's carbon has no sink in the model's main runs, so any that stays shuts the face, and limits the growth by assumption. A lack of deposition by the precursor alone, or a window's upper end, is therefore no sign that it's stable. In the other limit, if its carbon can also become graphite with no barrier, which may be too easy, the precursor alone first goes on depositing at 525 °C in rev-vdW-DF2. Only bare C atoms and chains become graphite, so any other fragments can jam the face, and delay that by over 100 K.", "rev-vdW-DF2": 798.0, "r²SCAN+rVV10": 823.0, "optB88-vdW": 773.0, "RPBE": 723.0}], "agreement": {"margin": 25.0, "all methods but RPBE": {"on_each_member's_sign": {"agree": 4, "disagree": 0}, "on_each_pair's_order": {"agree": 4, "disagree": 0, "too_close_to_tell": 2}}, "all methods": {"on_each_member's_sign": {"agree": 4, "disagree": 0}, "on_each_pair's_order": {"agree": 4, "disagree": 1, "too_close_to_tell": 1}}, "r²SCAN+rVV10 against rev-vdW-DF2": {"on_each_member's_sign": {"agree": 4, "disagree": 0}, "on_each_pair's_order": {"agree": 6, "disagree": 0}, "mean_difference": 31.2, "mean_absolute_difference_as_percent_of_the_mean_size": 5.0, "mean_absolute_difference_in_changes_between_members_as_percent_of_their_mean_size": 5.8}, "optB88-vdW against rev-vdW-DF2": {"on_each_member's_sign": {"agree": 4, "disagree": 0}, "on_each_pair's_order": {"agree": 4, "disagree": 0, "too_close_to_tell": 2}, "mean_difference": 0.0, "mean_absolute_difference_as_percent_of_the_mean_size": 2.0, "mean_absolute_difference_in_changes_between_members_as_percent_of_their_mean_size": 11.5}, "RPBE against rev-vdW-DF2": {"on_each_member's_sign": {"agree": 4, "disagree": 0}, "on_each_pair's_order": {"agree": 5, "disagree": 1}, "mean_difference": 6.25, "mean_absolute_difference_as_percent_of_the_mean_size": 7.0, "mean_absolute_difference_in_changes_between_members_as_percent_of_their_mean_size": 28.8}}}, {"quantity": "the width of the film's window of self-limited growth up to 400 °C, in K (25 for each temperature in it)", "methods_and_checks": ["Our own mean-field simulations of thermal ALD on one face of the film, every 25 °C from 50 to 650 °C, with rate constants from plane-wave DFT: rev-vdW-DF2's structures and vibrations, and each functional's single points. Doses are 10 Pa of the precursor for 2 s and 100 Pa of each co-reactant for 10 s. optB88-vdW is close kin to rev-vdW-DF2, and RPBE has no dispersion, which can give a molecule a false barrier to landing. The model has only the film's own surface and buries free carbon only where a quantity says so, so it can miss the decomposition that ends a real window. It assumes that by-products never return, so that an uphill cycle can run, that a dose of Si or B limits itself, and that just one layer of a compound film can react in a cycle, and mixes freely. It also assumes that H and a co-reactant's own species don't crowd the precursor's, though in DFT's layers they do. Many windows rest on that, so a note gives rev-vdW-DF2's value with shared crowding where it differs. Each cycle has its own list of steps, whose choice can change a carbon-bearing precursor's growth hundreds of times, and decide whether there is any. A full layer can jam, since a step's products need their whole size in it, which can give a false lack of growth. Growth can be very sensitive to those sizes: making one residue 7% smaller cut one cycle's a hundredfold, and giving fragments that differ only in H their own sizes, in place of one, moved some onsets by over 200 K, in several functionals alike. Growth counts as the film's where it's near its composition, the precursor doesn't go on depositing with its residues, and no one foreign solid stays favoured, with over one atom a nm² of its foreign elements on the face, through all the doses (in unlimited growth, the precursor's) of the last cycle, or of most of the last ones where they swing. One usually is after some dose, so a real film may be impure. Growth doesn't count as self-limited where a longer dose of the precursor, or of a co-reactant with Al or Zn, was found to raise the deposit steeply, to several layers. All four functionals put every checked deposition from a halide, a carbonyl or RuO4 too far uphill, by about half of its enthalpy's mean size, so a lack of growth, or etching, may be false even where they agree. This model missed our pass mark against published processes (70% of each outcome right, and temperatures within 50 K, better than guessing their median and 75% in order). So did an earlier version, whose cases guided its changes. It ran at its own doses, on flat faces, and is fitted to no case, but wasn't built blind to any. Growth counted, self-limited or not, at any temperature that the paper tried, unless one foreign solid stayed favoured. The figures are rev-vdW-DF2's. Its new cases are too few for a pass. Of 6 processes that grew the metal, it grew it in 3, but all of those are just old cases with one more dose. In 6 that grew an oxide or a nitride, it grew no metal, but nothing else either. For 7 precursors, its temperatures of decomposition were a mean 219 K from the published ones (42% of the absolute temperature; +162 K with its sign), or 120 K (23%; +40 K) if their carbon can become graphite, against 85 K for guessing their median. Many of the published ones are only upper bounds, and one is disputed. On the old cases, which are no test of the changes, it grew the metal in 19 of the 24 that did (RPBE in 4, and rev-vdW-DF2 in 2 if every adsorbate crowds every other), and wrongly in 3 of the 11 that didn't. It was off by 78 K (16%; +58 K) in 18 lowest reported temperatures of growth, against 47 K for guessing, and by 267 K (50%; +255 K) in 8 of decomposition, or 126 K (24%; +37 K) with graphite, against 86 K. Temperatures outside 50 to 650 °C count as those ends, and without graphite 9 of the 15 precursors didn't decompose below 650 °C. Most of the processes that grew the metal burn the ligands of Ru, Rh or Ir, and none confirms the model's growth from a chloride, or of a silicide or an aluminide. The model also missed our pass mark on published processes for Co, Cu, Ni, Pt, W and four nitrides, with no silicide or aluminide among them. They were listed beforehand, but the model was then changed after runs on closely related cycles, and a few weren't calculated. In rev-vdW-DF2 it grew the metal in 13 of 15 that did (7 if every adsorbate crowds every other, and 4 in RPBE), though two of those were only a Cu precursor's own decomposition. The count stayed at 13 until more of nitrogen's steps were added, which made it 14, but that came after these results had been seen, so the gain is no test. It grew the metal in just 2 of 12 more that had been set aside as poorer tests. It grew a conducting nitride in 2 of 10 that did, and only from 450 °C. Of 28 that gave an oxide, another nitride or nothing, it wrongly grew the conductor in 11 (4 with that crowding), and nothing in 14. With O₂ or O₃ as the only co-reactant, all 12 processes of Co, Cu, Ni and W really gave oxides, but it gave the metal in 7. It was off by a mean 122 K (23% of the absolute temperature; +89 K with its sign) in 11 lowest reported temperatures of growth, most of all on the nitrides, against 79 K for guessing their median. In 11 temperatures of decomposition, many only bounds and none on Cu or Ni, it was off by 264 K (51%; +264 K), or 135 K (26%; +84 K) with graphite, against 66 K. Those figures count as 650 °C the 2 that didn't grow below that, and the 7 that didn't decompose (1 with graphite)."], "members": [{"member": "Cu(P(CH3)3)(acac)", "note": "Any metal from the precursor by itself grows at this compound face's rates, though it would soon cover the face, so such growth may be false. The precursor's carbon has no sink in the model's main runs, so any that stays shuts the face, and limits the growth by assumption. A lack of deposition by the precursor alone, or a window's upper end, is therefore no sign that it's stable. In the other limit, if its carbon can also become graphite with no barrier, which may be too easy, the precursor alone still stops up to 650 °C in rev-vdW-DF2. Other residues, or fragments that don't reach bare C, can still shut the face, so that is no sign of stability either. Up to 400 °C the film is etched as CuI in only some functionals (325 to 400 °C in RPBE), so that may be their error. At 325 °C that gas's vapour pressure is about 1e-6 Pa in rev-vdW-DF2, 1e-10 Pa in r²SCAN+rVV10, 1e-7 Pa in optB88-vdW and 1e1 Pa in RPBE. Near or below the simulated amounts of O*, DFT's layers rebuild the face or react, so their saturation is unsure, and a real face may go on reacting.", "rev-vdW-DF2": 0.0, "r²SCAN+rVV10": 0.0, "optB88-vdW": 0.0, "RPBE": 0.0}, {"member": "Cu(P(CH3)3)Cp", "note": "As the precursor lands, a ligand already lets go of much of its hold on the metal, so its binding includes that, and its first barriers aren't those of the whole molecule. Whether a search finds such a form is partly chance, and can make similar precursors' binding differ by over 2 eV. The precursor's carbon has no sink in the model's main runs, so any that stays shuts the face, and limits the growth by assumption. A lack of deposition by the precursor alone, or a window's upper end, is therefore no sign that it's stable. In the other limit, if its carbon can also become graphite with no barrier, which may be too easy, the precursor alone first goes on depositing at 475 °C in rev-vdW-DF2. Only bare C atoms and chains become graphite, so any other fragments can jam the face, and delay that by over 100 K. Up to 400 °C the film is etched as CuI in only some functionals (375 to 400 °C in RPBE), so that may be their error. At 375 °C that gas's vapour pressure is about 1e-5 Pa in rev-vdW-DF2, 1e-8 Pa in r²SCAN+rVV10, 1e-5 Pa in optB88-vdW and 1e2 Pa in RPBE.", "rev-vdW-DF2": 0.0, "r²SCAN+rVV10": 0.0, "optB88-vdW": 0.0, "RPBE": 0.0}, {"member": "Cu(acac)2", "note": "Any metal from the precursor by itself grows at this compound face's rates, though it would soon cover the face, so such growth may be false. As the precursor lands, a ligand already lets go of much of its hold on the metal, so its binding includes that, and its first barriers aren't those of the whole molecule. Whether a search finds such a form is partly chance, and can make similar precursors' binding differ by over 2 eV. The precursor's carbon has no sink in the model's main runs, so any that stays shuts the face, and limits the growth by assumption. A lack of deposition by the precursor alone, or a window's upper end, is therefore no sign that it's stable. In the other limit, if its carbon can also become graphite with no barrier, which may be too easy, the precursor alone still stops up to 650 °C in rev-vdW-DF2. Other residues, or fragments that don't reach bare C, can still shut the face, so that is no sign of stability either. Up to 400 °C the film is etched as CuI in only some functionals (325 to 400 °C in RPBE), so that may be their error. At 325 °C that gas's vapour pressure is about 1e-6 Pa in rev-vdW-DF2, 1e-10 Pa in r²SCAN+rVV10, 1e-7 Pa in optB88-vdW and 1e1 Pa in RPBE. Near or below the simulated amounts of O*, DFT's layers rebuild the face or react, so their saturation is unsure, and a real face may go on reacting.", "rev-vdW-DF2": 0.0, "r²SCAN+rVV10": 0.0, "optB88-vdW": 0.0, "RPBE": 0.0}, {"member": "Cu(dmap)2", "note": "Any metal from the precursor by itself grows at this compound face's rates, though it would soon cover the face, so such growth may be false. As the precursor lands, a ligand already lets go of much of its hold on the metal, so its binding includes that, and its first barriers aren't those of the whole molecule. Whether a search finds such a form is partly chance, and can make similar precursors' binding differ by over 2 eV. The precursor's carbon has no sink in the model's main runs, so any that stays shuts the face, and limits the growth by assumption. A lack of deposition by the precursor alone, or a window's upper end, is therefore no sign that it's stable. In the other limit, if its carbon can also become graphite with no barrier, which may be too easy, the precursor alone first goes on depositing at 175 °C in rev-vdW-DF2. Only bare C atoms and chains become graphite, so any other fragments can jam the face, and delay that by over 100 K. At 125 to 150 °C in RPBE the cycles don't settle, but swing, and their mean is given. Such swings need the model's uniform layer, and may not be real. Near or below the simulated amounts of O*, DFT's layers rebuild the face or react, so their saturation is unsure, and a real face may go on reacting.", "rev-vdW-DF2": 0.0, "r²SCAN+rVV10": 0.0, "optB88-vdW": 0.0, "RPBE": 0.0}, {"member": "Cu(hfac)(cod)", "note": "As the precursor lands, a ligand already lets go of much of its hold on the metal, so its binding includes that, and its first barriers aren't those of the whole molecule. Whether a search finds such a form is partly chance, and can make similar precursors' binding differ by over 2 eV. The precursor's carbon has no sink in the model's main runs, so any that stays shuts the face, and limits the growth by assumption. A lack of deposition by the precursor alone, or a window's upper end, is therefore no sign that it's stable. In the other limit, if its carbon can also become graphite with no barrier, which may be too easy, the precursor alone still stops up to 650 °C in rev-vdW-DF2. Other residues, or fragments that don't reach bare C, can still shut the face, so that is no sign of stability either. Up to 400 °C the film is etched as CuI in only some functionals (325 to 400 °C in RPBE), so that may be their error. At 325 °C that gas's vapour pressure is about 1e-6 Pa in rev-vdW-DF2, 1e-10 Pa in r²SCAN+rVV10, 1e-7 Pa in optB88-vdW and 1e1 Pa in RPBE. Near or below the simulated amounts of F* and O*, DFT's layers rebuild the face or react, so their saturation is unsure, and a real face may go on reacting.", "rev-vdW-DF2": 0.0, "r²SCAN+rVV10": 0.0, "optB88-vdW": 0.0, "RPBE": 0.0}, {"member": "Cu(hfac)(vtms)", "note": "As the precursor lands, a ligand already lets go of much of its hold on the metal, so its binding includes that, and its first barriers aren't those of the whole molecule. Whether a search finds such a form is partly chance, and can make similar precursors' binding differ by over 2 eV. The precursor's carbon has no sink in the model's main runs, so any that stays shuts the face, and limits the growth by assumption. A lack of deposition by the precursor alone, or a window's upper end, is therefore no sign that it's stable. In the other limit, if its carbon can also become graphite with no barrier, which may be too easy, the precursor alone still stops up to 650 °C in rev-vdW-DF2. Other residues, or fragments that don't reach bare C, can still shut the face, so that is no sign of stability either. Up to 400 °C the film is etched as CuI in only some functionals (325 to 400 °C in RPBE), so that may be their error. At 325 °C that gas's vapour pressure is about 1e-6 Pa in rev-vdW-DF2, 1e-10 Pa in r²SCAN+rVV10, 1e-7 Pa in optB88-vdW and 1e1 Pa in RPBE. Near or below the simulated amounts of F* and O*, DFT's layers rebuild the face or react, so their saturation is unsure, and a real face may go on reacting.", "rev-vdW-DF2": 0.0, "r²SCAN+rVV10": 0.0, "optB88-vdW": 0.0, "RPBE": 0.0}, {"member": "Cu(hfac)2", "note": "As the precursor lands, a ligand already lets go of much of its hold on the metal, so its binding includes that, and its first barriers aren't those of the whole molecule. Whether a search finds such a form is partly chance, and can make similar precursors' binding differ by over 2 eV. The precursor's carbon has no sink in the model's main runs, so any that stays shuts the face, and limits the growth by assumption. A lack of deposition by the precursor alone, or a window's upper end, is therefore no sign that it's stable. In the other limit, if its carbon can also become graphite with no barrier, which may be too easy, the precursor alone still stops up to 650 °C in rev-vdW-DF2. Other residues, or fragments that don't reach bare C, can still shut the face, so that is no sign of stability either. Up to 400 °C the film is etched as CuI in only some functionals (325 to 400 °C in RPBE), so that may be their error. At 325 °C that gas's vapour pressure is about 1e-6 Pa in rev-vdW-DF2, 1e-10 Pa in r²SCAN+rVV10, 1e-7 Pa in optB88-vdW and 1e1 Pa in RPBE. Near or below the simulated amounts of F* and O*, DFT's layers rebuild the face or react, so their saturation is unsure, and a real face may go on reacting.", "rev-vdW-DF2": 0.0, "r²SCAN+rVV10": 0.0, "optB88-vdW": 0.0, "RPBE": 0.0}, {"member": "[Cu(Me-amd)]2", "note": "Any metal from the precursor by itself grows at this compound face's rates, though it would soon cover the face, so such growth may be false. At 350 to 375 °C in r²SCAN+rVV10 the deposit rises in step with the precursor's dose, though the precursor alone deposits almost nothing. That run has only the shared steps, and may crowd the precursor's own O, N or Si differently, so either result may be false. As the precursor lands, a ligand already lets go of much of its hold on the metal, so its binding includes that, and its first barriers aren't those of the whole molecule. Whether a search finds such a form is partly chance, and can make similar precursors' binding differ by over 2 eV. The precursor's carbon has no sink in the model's main runs, so any that stays shuts the face, and limits the growth by assumption. A lack of deposition by the precursor alone, or a window's upper end, is therefore no sign that it's stable. In the other limit, if its carbon can also become graphite with no barrier, which may be too easy, the precursor alone first goes on depositing at 225 °C in rev-vdW-DF2. Only bare C atoms and chains become graphite, so any other fragments can jam the face, and delay that by over 100 K. Growth counts as self-limited at 325 °C in r²SCAN+rVV10, though it's unlimited at a lower temperature. Only thresholds tell the two apart, so it may still rise in step with the dose. ", "rev-vdW-DF2": 0.0, "r²SCAN+rVV10": 0.0, "optB88-vdW": 0.0, "RPBE": 0.0}, {"member": "[Cu(iPr-amd)]2", "note": "Any metal from the precursor by itself grows at this compound face's rates, though it would soon cover the face, so such growth may be false. As the precursor lands, a ligand already lets go of much of its hold on the metal, so its binding includes that, and its first barriers aren't those of the whole molecule. Whether a search finds such a form is partly chance, and can make similar precursors' binding differ by over 2 eV. The precursor's carbon has no sink in the model's main runs, so any that stays shuts the face, and limits the growth by assumption. A lack of deposition by the precursor alone, or a window's upper end, is therefore no sign that it's stable. In the other limit, if its carbon can also become graphite with no barrier, which may be too easy, the precursor alone first goes on depositing at 525 °C in rev-vdW-DF2. Only bare C atoms and chains become graphite, so any other fragments can jam the face, and delay that by over 100 K. Up to 400 °C the film is etched as CuI in only some functionals (350 to 400 °C in RPBE), so that may be their error. At 350 °C that gas's vapour pressure is about 1e-5 Pa in rev-vdW-DF2, 1e-9 Pa in r²SCAN+rVV10, 1e-6 Pa in optB88-vdW and 1e2 Pa in RPBE.", "rev-vdW-DF2": 0.0, "r²SCAN+rVV10": 0.0, "optB88-vdW": 0.0, "RPBE": 0.0}, {"member": "[CuCl]3", "note": "For this halide the functionals may err downhill. rev-vdW-DF2's enthalpy of 1/4 [CuCl]4(g) → Cu(s) + 1/2 Cl2(g) at 25 °C is 0.72 eV, 28% under ωB97M-V's 1.00 (which uses the metal's measured sublimation), and optB88-vdW's is near it. So their growth, above all by the precursor alone, may be false or begin too cold. Any metal from the precursor by itself grows at this compound face's rates, though it would soon cover the face, so such growth may be false. In rev-vdW-DF2 CuCl's dose is over 10,000 times its vapour pressure at 50 °C, so it would probably just condense there. The model doesn't let it, so any growth there may be false. At 375 to 400 °C in RPBE the cycles don't settle, but swing, and their mean is given. Such swings need the model's uniform layer, and may not be real. Up to 400 °C the film is etched as CuI in only some functionals (375 to 400 °C in RPBE), so that may be their error. At 375 °C that gas's vapour pressure is about 1e-5 Pa in rev-vdW-DF2, 1e-8 Pa in r²SCAN+rVV10, 1e-5 Pa in optB88-vdW and 1e2 Pa in RPBE. Near or below the simulated amounts of Cl*, DFT's layers rebuild the face or react, so their saturation is unsure, and a real face may go on reacting.", "rev-vdW-DF2": 0.0, "r²SCAN+rVV10": 0.0, "optB88-vdW": 0.0, "RPBE": 0.0}, {"member": "[CuI]3", "note": "For this halide the functionals may err downhill. rev-vdW-DF2's enthalpy of 1/4 [CuI]4(g) → Cu(s) + 1/2 I2(g) at 25 °C is 0.16 eV, 62% under ωB97M-V's 0.42 (which uses the metal's measured sublimation), and optB88-vdW's is near it. So their growth, above all by the precursor alone, may be false or begin too cold. Any metal from the precursor by itself grows at this compound face's rates, though it would soon cover the face, so such growth may be false. In rev-vdW-DF2 CuI's dose is over 10,000 times its vapour pressure at 50 to 175 °C, so it would probably just condense there. The model doesn't let it, so any growth there may be false.", "rev-vdW-DF2": 0.0, "r²SCAN+rVV10": 0.0, "optB88-vdW": 0.0, "RPBE": 0.0}], "agreement": {"margin": 25.0, "all methods but RPBE": {"on_each_member's_sign": {"agree": 0, "disagree": 0, "too_close_to_tell": 11}, "on_each_pair's_order": {"agree": 0, "disagree": 0, "too_close_to_tell": 55}}, "all methods": {"on_each_member's_sign": {"agree": 0, "disagree": 0, "too_close_to_tell": 11}, "on_each_pair's_order": {"agree": 0, "disagree": 0, "too_close_to_tell": 55}}, "r²SCAN+rVV10 against rev-vdW-DF2": {"on_each_member's_sign": {"agree": 0, "disagree": 0, "too_close_to_tell": 11}, "on_each_pair's_order": {"agree": 0, "disagree": 0, "too_close_to_tell": 55}, "mean_difference": 0.0, "mean_absolute_difference_as_percent_of_the_mean_size": null, "mean_absolute_difference_in_changes_between_members_as_percent_of_their_mean_size": null}, "optB88-vdW against rev-vdW-DF2": {"on_each_member's_sign": {"agree": 0, "disagree": 0, "too_close_to_tell": 11}, "on_each_pair's_order": {"agree": 0, "disagree": 0, "too_close_to_tell": 55}, "mean_difference": 0.0, "mean_absolute_difference_as_percent_of_the_mean_size": null, "mean_absolute_difference_in_changes_between_members_as_percent_of_their_mean_size": null}, "RPBE against rev-vdW-DF2": {"on_each_member's_sign": {"agree": 0, "disagree": 0, "too_close_to_tell": 11}, "on_each_pair's_order": {"agree": 0, "disagree": 0, "too_close_to_tell": 55}, "mean_difference": 0.0, "mean_absolute_difference_as_percent_of_the_mean_size": null, "mean_absolute_difference_in_changes_between_members_as_percent_of_their_mean_size": null}}}]}